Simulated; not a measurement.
{"formula": "RaMn2P2", "space_group": "I4/mmm", "property": "magnetic ground state among collinear orders", "method": {"name": "r²SCAN", "program": "dft", "known_error": "On insulators without a U in our tests, it told rightly whether a magnet has a net moment or is an antiferromagnet in 124 of 135, missed measured ordered moments by 0.4 μB on average, and gave an order to 9 of 22 that really have none."}, "notes": ["The moments are spins alone, and a site's is that within a sphere whose radius is about 0.4 of its atom's shortest bond.", "The values with spin–orbit coupling rest on a further run, with no atom moved and the spins started along c. All the others leave it out.", "Nearly all the compounds of Ra from which the hull is built are copies of like elements' compounds, so a missing competing phase is likelier than usual."], "caution": "Some of these results are doubtful; see the notes after them.", "structure": {"cell": {"a": 4.08, "c": 13.367}, "sites": [["Ra", "2a", 0, 0, 0], ["Mn", "4d", 0, 0.5, 0.25], ["P", "4e", 0, 0, 0.3513]], "relaxed_in": "r²SCAN", "starting_structure": "a guess, made by putting other elements into another crystal's structure, with its cell estimated from like compounds, by learned potentials and a fit to DFT's volumes"}, "values": {"magnetic_order": "antiferromagnetic", "kind_of_order_is_decided_in_this_method": true, "net_moment_μB_per_formula_unit": 0.0, "site_moments_μB": {"Mn": [3.75, -3.75]}, "with_spin_orbit": {"sizes_of_spin_moments_μB": {"Mn": 3.75}}, "without_it_on_the_same_k_points": {"sizes_of_spin_moments_μB": {"Mn": 3.75}}, "list_of_orders": [{"order": "the ground state's order (spins opposed in all of the Mn–Mn pairs at 2.95 Å and all at 6.50 Å)", "energy_meV_per_magnetic_atom": -487}, {"order": "spins opposed in all of the Mn–Mn pairs at 2.95 Å and none at 6.50 Å", "energy_meV_per_magnetic_atom": -471}, {"order": "spins opposed in half of the Mn–Mn pairs at 2.95 Å and all at 6.50 Å", "energy_meV_per_magnetic_atom": -382}, {"order": "spins opposed in half of the Mn–Mn pairs at 2.95 Å and none at 6.50 Å", "energy_meV_per_magnetic_atom": -375}, {"order": "parallel spins", "energy_meV_per_magnetic_atom": 0}]}, "ground_state": {"method": "r²SCAN", "program": "dft", "energy_above_hull_meV_per_atom": 0}, "notes_on_the_results": {"notes": ["By their coarse meshes of k-points, the list's energies can be several meV off.", "Spins are opposed in all of the Mn–Mn pairs at 2.88 Å and in none at 4.08 Å. The spins form alternating (101) layers, 2.0 Å apart.", "This is the lowest state found from seven collinear starts. The list's distances and energies, per Mn, are from rougher runs with fewer k-points, on the structure relaxed from parallel spins. With the two compared states relaxed and with the full k-points, this state lies 509 meV per Mn below parallel spins. The list leaves out further states, from −299 up. In the list, the states at −375 and 0 are metals.", "Without a U, the gap in r²SCAN of a compound with moments on an open d shell can be several times too narrow."]}}